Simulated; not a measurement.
{"reaction": "ScCp2Cl + HI → ScCpClI + CpH", "what": "Protolysis in the gas: the I of HI takes the place of Cp on Sc, and that leaves with its H.", "abbreviations": {"CpH": "cyclopentadiene, C5H6", "Cp": "cyclopentadienyl, C5H5"}, "about": "One reaction of two uncharged molecules in the gas. The first is a precursor for atomic layer or chemical vapour deposition, a fragment of one or the product of its earlier exchanges, and the other a co-reactant, etchant, by-product or radical that it may meet. Such reactions run where doses overlap, and are only analogues of those on a surface. The reaction was listed by rule, so the same pair may react faster in another way, and its molecules may never have been made. Each is taken as a monomer, though some, such as BH3 and many of Al's, dimerise. Formulas show which atoms are joined, and no multiple bonds.", "method": {"program": "PySCF 2.15.1, in Gaussian basis sets with density fitting. Elements beyond Kr have scalar-relativistic core potentials, and lighter ones no relativity.", "search": "The learned potential OrbMol-v2 searched each molecule's shapes, conformers and spins. It sought the path from random guesses with the bonds half made, and by drawing the free molecules together, and followed each saddle down on both sides. Isomers of one complex are taken to interconvert freely.", "structures": "The lowest few forms of each molecule and the lowest path's saddles were relaxed in ωB97X-D3(BJ), in def2-TZVP with def2-SVP on C and H. So were that path's intermediates, and the reactants' complex and the deepest one where the potential binds them by over 34 kJ/mol, in one whole spin. That functional also gave the harmonic vibrations (by finite differences), the dipoles, the Mayer bond orders and the Hirshfeld charges, whose free atoms are spherical, spin-restricted Hartree–Fock ones.", "energies": "Single points on those structures in def2-TZVPD, with no counterpoise correction. ωB97M-V is the main method, and each molecule has the spin that is lowest in it. Open shells are unrestricted, and so is a singlet saddle, pair's complex or molecule with a partly filled d shell, where ωB97X-D3(BJ) finds that lower. Those states were tested for stability only in that functional, from which the others start. The d⁰ molecules of Cr, Ru and Os were tested too, unless a doubt says otherwise, but are taken as open shells only where all four functionals prefer that by 8 kJ/mol or more, since exact exchange favours it. Other singlet molecules are restricted and untested. r²SCAN has no exact exchange, and usually puts barriers too low. Spin–orbit coupling is left out, but for the levels of free O, OH and halogen atoms, which are from separate first-order PBE0 runs in our DFT code.", "thermal_terms": "Ideal gases at 1 bar, of rigid rotors with unscaled harmonic vibrations, each in one conformer. The entropy of modes under about 100 cm⁻¹ is damped by Grimme's formula. All the methods share these terms.", "rates": "Transition-state theory from the free reactants over each saddle, with Eckart's tunnelling. That is in series with their meeting, as hard spheres 5 Å across, and with the products' parting, by detailed balance with such a meeting (or for a single product, with its falling apart at kT/h). They're forward rates, in the limit of high pressure, with any complex in a steady state. An error of 10 kJ/mol changes one eightfold at 300 °C. The shared entropies' error can be tenfold too, and isn't in the spread."}, "known_errors": ["Against measurements on small molecules, ωB97M-V missed three of our five marks. Its reaction enthalpies are off by 7 kJ/mol on average (8%) in 27 cases with no transition metal, which passed, and by 20 (24%) in 14 with one, which missed. Its 16 rates of abstraction are off threefold on average, which passed. Its 12 other rates are off twentyfold, and their changes between like cases by 106%, which missed. The worst are its only two of transition metals: Ti(NMe2)4 with NH3 is ten million times too slow, for no known reason, and Fe(CO)4 with H2, which changes spin, 20,000 times too fast. Its 20 activation energies are off by 7 kJ/mol (42%), which missed. In that order CCSD(T), which lacks that Ti case, is off by 6%, 16%, elevenfold, eightfold and 21%. Four more cases have no calculated rate. Nearly all the rates are of silanes and germanes, and none is of Mo, W, Ru, Rh or Ir, nor of an exchange between centres, a silylation, an addition to an oxo or a transfer of O.", "In 47 random cases with a rate, most of them small, a separate search from other random starts gave one over ten times higher in 1 (2%), by 300,000 times, and over ten times lower in 2.", "DFT refines only the potential's lowest saddle for a stage, unless that fails. "], "molecules": {"ScCp2Cl": {"spin": "singlet", "reacting_bonds": ["Sc–C 2.44 Å, order 0.37; summed over that group's 5 donor atoms, 1.82"], "charges_e": ["Sc +0.44"], "dipole_D": 3.62, "symmetry_number": 1}, "HI": {"spin": "singlet", "reacting_bonds": ["H–I 1.61 Å, order 0.99"], "dipole_D": 0.51, "symmetry_number": 1}, "ScCpClI": {"spin": "singlet", "reacting_bonds": ["Sc–I 2.65 Å, order 1.08"], "charges_e": ["Sc +0.48"], "dipole_D": 4.05, "symmetry_number": 1}, "CpH": {"spin": "singlet", "reacting_bonds": ["H–C 1.11 Å, order 0.92"], "dipole_D": 0.49, "symmetry_number": 2}}, "reaction_enthalpy_at_298_K_kJ_mol": {"ωB97M-V": 10.9, "PW6B95-D3(BJ)": 13.5, "PBE0-D3(BJ)": 4.8, "r²SCAN-D4": 6.8, "range": "8.7 kJ/mol, 97% of their mean size", "signs": "agree"}, "of_which_zero_point_kJ_mol": 9.4, "reaction_entropy_at_298_K_J_mol_K": 39.1, "ωB97M-V_reaction_free_energy_at_1_bar_kJ_mol": {"100 °C": -3.5, "200 °C": -6.9, "300 °C": -10.0, "400 °C": -13.0}, "paths": [{"whole_spin": "singlet", "tries": 176, "path": "The lowest found. A lower one may exist.", "stages": [{"saddle_between": "the reactants' complex and the products' complex, by descents on the potential, whose saddle is like this one", "imaginary_mode_cm-1": "732i", "enthalpy_over_the_free_reactants_at_298_K_kJ_mol": {"ωB97M-V": 16.7, "PW6B95-D3(BJ)": 0.1, "PBE0-D3(BJ)": -7.4, "r²SCAN-D4": -12.4, "range": "29.1 kJ/mol, 318% of their mean size", "signs": "differ"}, "of_which_zero_point_kJ_mol": 0.8, "entropy_at_298_K_J_mol_K": -163.4, "parting": ["Sc–C 2.49 Å, order 0.34; summed over that group's 5 donor atoms, 1.52", "H–I 1.79 Å, order 0.59"], "forming": ["Sc–I 2.95 Å, order 0.51", "H–C 1.56 Å, order 0.26"], "charge_on_the_first_reactants_atoms_e": -0.04, "structure_Å": "Sc 0.00 0.00 0.00; C 1.53 -1.92 0.70; H 2.57 -1.71 0.92; C 1.00 -2.27 -0.60; H 1.59 -2.71 -1.42; C -0.41 -2.48 -0.44; H -1.11 -2.74 -1.23; C -0.74 -2.21 0.89; H -1.74 -2.23 1.32; C 0.47 -1.89 1.60; H 0.54 -1.64 2.65; C 0.90 1.17 1.97; H 1.65 0.69 2.59; C 1.14 2.00 0.86; H 2.12 2.27 0.46; C -0.11 2.42 0.33; H -0.26 3.03 -0.56; C -1.13 1.85 1.13; H -2.20 1.95 0.96; C -0.51 1.06 2.13; H -1.03 0.49 2.90; Cl -1.86 0.12 -1.47; I 1.80 0.51 -2.28; H 1.31 -1.02 -1.50"}], "lowest_complexes_found": [{"what": "the products' complex", "enthalpy_over_the_free_reactants_at_298_K_kJ_mol": {"ωB97M-V": -62.7, "PW6B95-D3(BJ)": -64.3, "PBE0-D3(BJ)": -66.4, "r²SCAN-D4": -65.8, "range": "3.7 kJ/mol, 6% of their mean size", "signs": "agree"}, "entropy_at_298_K_J_mol_K": -141.0, "parting": ["Sc–C 2.73 Å, order 0.19; summed over that group's 5 donor atoms, 0.68", "H–I 3.39 Å, order 0.00"], "forming": ["Sc–I 2.71 Å, order 0.98", "H–C 1.10 Å, order 0.90"], "charge_on_the_first_reactants_atoms_e": 0.2}]}], "rates": {"°C": [100, 200, 300, 400], "log10_rate_constant_cm3_per_molecule_and_s": {"ωB97M-V": [-17.2, -16.5, -16.1, -15.8], "PW6B95-D3(BJ)": [-15.0, -14.8, -14.7, -14.5], "PBE0-D3(BJ)": [-13.9, -14.0, -14.0, -14.0], "r²SCAN-D4": [-13.2, -13.4, -13.5, -13.6], "range": [4.0, 3.1, 2.6, 2.2]}, "ωB97M-V_log10_chance_per_collision": [-7.6, -7.0, -6.6, -6.3], "ωB97M-V_limited_at_300_°C_by": "a saddle", "ωB97M-V_tunnelling_factor_at_the_highest_saddle": [1.4, 1.3, 1.2, 1.1]}, "run_times": ["search over shapes, conformers and spins, with the learned potential OrbMol-v2, 4 runs (2 to 22 atoms): 7 to 123 s each on 4 vCPUs (AMD EPYC, Intel Xeon).", "ωB97X-D3(BJ) relaxations and vibrations, and single points in four functionals, in PySCF, 2 runs (13 to 22 atoms): 742 to 3,565 s each on 8 vCPUs (AMD EPYC).", "ωB97X-D3(BJ) relaxations and vibrations, and single points in four functionals, in PySCF, 2 runs (2 to 11 atoms): 11 to 154 s each on 4 vCPUs (AMD EPYC).", "search for a reaction's path, with the learned potential OrbMol-v2, 2 runs (24 atoms): 1,067 to 1,183 s each on 16 vCPUs (AMD EPYC).", "ωB97X-D3(BJ) saddle search and vibrations, and single points in four functionals, in PySCF (24 atoms): 2,047 s on 16 vCPUs (AMD EPYC).", "ωB97X-D3(BJ) relaxation of a complex, its vibrations, and single points in four functionals, in PySCF (24 atoms): 1,876 s on 16 vCPUs (AMD EPYC)."]}